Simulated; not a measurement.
{"series": "Diffusion of Pd in place of Ru, with one Ru vacancy, along grain boundaries of RuAl (CsCl type)", "what_changes": "the boundary", "about": "These values are gathered from the members' own records, and the series may have further members that aren't given here. A pair of members is compared in the methods that have both. The methods disagree on it if two put it in opposite orders, each by more than any stated margin, and it's otherwise too close to tell if one is within that margin. Signs are counted likewise. A percentage is null where the mean size is within the margin. Agreement between methods doesn't show that they're right.", "quantities": [{"quantity": "migration barrier in the easiest direction, in eV", "methods_and_checks": ["r²SCAN forms and saddles in the DFT code, from a learned potential's search, with the other methods as single points on those structures, scaled to their own lattices. They're at 0 K, with one defect in a small periodic cell. Each migration barrier counts from the lowest state in its own cell, so a boundary that binds the mover can have a higher one than the crystal and still carry more. A migration barrier leaves out the cost of forming the defect. Antisites weren't sought beside a guest, while one of the host's own defects stands for any small group that was found with that atom less or more. Too few measurements could be compared to pass or fail our migration barriers in conducting compounds. The mean error of r²SCAN was 1.56 eV for 3 loosely measured activation energies of guests in films of TiN (205% of their size, with all of ours too high). Such measurements disagree widely, and a film may have open gaps between its grains."], "members": [{"member": "Σ3 (112)[1-10] symmetric tilt boundary", "r²SCAN": 2.32, "PBEsol": 2.38, "RPBE": 2.17}, {"member": "Σ5 (310)[001] symmetric tilt boundary", "r²SCAN": 2.56, "PBEsol": 2.56, "RPBE": 2.31}, {"member": "Σ3 (111)[1-10] symmetric tilt boundary", "r²SCAN": 2.92, "PBEsol": 3.03, "RPBE": 2.79}], "agreement": {"margin": 0.05, "all methods": {"on_each_member's_sign": {"agree": 3, "disagree": 0}, "on_each_pair's_order": {"agree": 3, "disagree": 0}}, "PBEsol against r²SCAN": {"on_each_member's_sign": {"agree": 3, "disagree": 0}, "on_each_pair's_order": {"agree": 3, "disagree": 0}, "mean_difference": 0.0567, "mean_absolute_difference_as_percent_of_the_mean_size": 2.2, "mean_absolute_difference_in_changes_between_members_as_percent_of_their_mean_size": 18.3}, "RPBE against r²SCAN": {"on_each_member's_sign": {"agree": 3, "disagree": 0}, "on_each_pair's_order": {"agree": 3, "disagree": 0}, "mean_difference": -0.177, "mean_absolute_difference_as_percent_of_the_mean_size": 6.8, "mean_absolute_difference_in_changes_between_members_as_percent_of_their_mean_size": 20.0}}}, {"quantity": "segregation energy of the lowest state, in eV (negative where it's bound)", "methods_and_checks": ["r²SCAN forms and saddles in the DFT code, from a learned potential's search, with the other methods as single points on those structures, scaled to their own lattices. They're at 0 K, with one defect in a small periodic cell. Each migration barrier counts from the lowest state in its own cell, so a boundary that binds the mover can have a higher one than the crystal and still carry more. A migration barrier leaves out the cost of forming the defect. Antisites weren't sought beside a guest, while one of the host's own defects stands for any small group that was found with that atom less or more. Too few measurements could be compared to pass or fail our migration barriers in conducting compounds. The mean error of r²SCAN was 1.56 eV for 3 loosely measured activation energies of guests in films of TiN (205% of their size, with all of ours too high). Such measurements disagree widely, and a film may have open gaps between its grains. "], "members": [{"member": "Σ3 (112)[1-10] symmetric tilt boundary", "r²SCAN": -0.36, "PBEsol": -0.41, "RPBE": -0.4}, {"member": "Σ5 (310)[001] symmetric tilt boundary", "r²SCAN": -0.87, "PBEsol": -0.84, "RPBE": -0.81}, {"member": "Σ3 (111)[1-10] symmetric tilt boundary", "r²SCAN": -0.92, "PBEsol": -1.04, "RPBE": -0.92}], "agreement": {"margin": 0.05, "all methods": {"on_each_member's_sign": {"agree": 3, "disagree": 0}, "on_each_pair's_order": {"agree": 2, "disagree": 0, "too_close_to_tell": 1}}, "PBEsol against r²SCAN": {"on_each_member's_sign": {"agree": 3, "disagree": 0}, "on_each_pair's_order": {"agree": 2, "disagree": 0, "too_close_to_tell": 1}, "mean_difference": -0.0467, "mean_absolute_difference_as_percent_of_the_mean_size": 9.3, "mean_absolute_difference_in_changes_between_members_as_percent_of_their_mean_size": 26.8}, "RPBE against r²SCAN": {"on_each_member's_sign": {"agree": 3, "disagree": 0}, "on_each_pair's_order": {"agree": 2, "disagree": 0, "too_close_to_tell": 1}, "mean_difference": 0.00667, "mean_absolute_difference_as_percent_of_the_mean_size": 4.7, "mean_absolute_difference_in_changes_between_members_as_percent_of_their_mean_size": 17.9}}}, {"quantity": "migration barrier in the easiest direction less the perfect crystal's, in eV", "methods_and_checks": ["r²SCAN forms and saddles in the DFT code, from a learned potential's search, with the other methods as single points on those structures, scaled to their own lattices. They're at 0 K, with one defect in a small periodic cell. Each migration barrier counts from the lowest state in its own cell, so a boundary that binds the mover can have a higher one than the crystal and still carry more. A migration barrier leaves out the cost of forming the defect. Antisites weren't sought beside a guest, while one of the host's own defects stands for any small group that was found with that atom less or more. Too few measurements could be compared to pass or fail our migration barriers in conducting compounds. The mean error of r²SCAN was 1.56 eV for 3 loosely measured activation energies of guests in films of TiN (205% of their size, with all of ours too high). Such measurements disagree widely, and a film may have open gaps between its grains."], "members": [{"member": "Σ3 (112)[1-10] symmetric tilt boundary", "r²SCAN": 0.09, "PBEsol": 0.08, "RPBE": 0.1}, {"member": "Σ5 (310)[001] symmetric tilt boundary", "r²SCAN": 0.33, "PBEsol": 0.26, "RPBE": 0.25}, {"member": "Σ3 (111)[1-10] symmetric tilt boundary", "r²SCAN": 0.69, "PBEsol": 0.74, "RPBE": 0.72}], "agreement": {"margin": 0.05, "all methods": {"on_each_member's_sign": {"agree": 3, "disagree": 0}, "on_each_pair's_order": {"agree": 3, "disagree": 0}}, "PBEsol against r²SCAN": {"on_each_member's_sign": {"agree": 3, "disagree": 0}, "on_each_pair's_order": {"agree": 3, "disagree": 0}, "mean_difference": -0.01, "mean_absolute_difference_as_percent_of_the_mean_size": 11.7, "mean_absolute_difference_in_changes_between_members_as_percent_of_their_mean_size": 20.0}, "RPBE against r²SCAN": {"on_each_member's_sign": {"agree": 3, "disagree": 0}, "on_each_pair's_order": {"agree": 3, "disagree": 0}, "mean_difference": -0.0133, "mean_absolute_difference_as_percent_of_the_mean_size": 10.8, "mean_absolute_difference_in_changes_between_members_as_percent_of_their_mean_size": 18.3}}}, {"quantity": "activation energy of that mover's dilute flux in the easiest direction less the perfect crystal's, in eV (with the segregation energy counted)", "methods_and_checks": ["r²SCAN forms and saddles in the DFT code, from a learned potential's search, with the other methods as single points on those structures, scaled to their own lattices. They're at 0 K, with one defect in a small periodic cell. Each migration barrier counts from the lowest state in its own cell, so a boundary that binds the mover can have a higher one than the crystal and still carry more. A migration barrier leaves out the cost of forming the defect. Antisites weren't sought beside a guest, while one of the host's own defects stands for any small group that was found with that atom less or more. Too few measurements could be compared to pass or fail our migration barriers in conducting compounds. The mean error of r²SCAN was 1.56 eV for 3 loosely measured activation energies of guests in films of TiN (205% of their size, with all of ours too high). Such measurements disagree widely, and a film may have open gaps between its grains. "], "members": [{"member": "Σ3 (112)[1-10] symmetric tilt boundary", "r²SCAN": -0.27, "PBEsol": -0.33, "RPBE": -0.3}, {"member": "Σ5 (310)[001] symmetric tilt boundary", "r²SCAN": -0.54, "PBEsol": -0.58, "RPBE": -0.56}, {"member": "Σ3 (111)[1-10] symmetric tilt boundary", "r²SCAN": -0.23, "PBEsol": -0.3, "RPBE": -0.19}], "agreement": {"margin": 0.05, "all methods": {"on_each_member's_sign": {"agree": 3, "disagree": 0}, "on_each_pair's_order": {"agree": 2, "disagree": 0, "too_close_to_tell": 1}}, "PBEsol against r²SCAN": {"on_each_member's_sign": {"agree": 3, "disagree": 0}, "on_each_pair's_order": {"agree": 2, "disagree": 0, "too_close_to_tell": 1}, "mean_difference": -0.0567, "mean_absolute_difference_as_percent_of_the_mean_size": 16.3, "mean_absolute_difference_in_changes_between_members_as_percent_of_their_mean_size": 9.7}, "RPBE against r²SCAN": {"on_each_member's_sign": {"agree": 3, "disagree": 0}, "on_each_pair's_order": {"agree": 2, "disagree": 0, "too_close_to_tell": 1}, "mean_difference": -0.00333, "mean_absolute_difference_as_percent_of_the_mean_size": 8.7, "mean_absolute_difference_in_changes_between_members_as_percent_of_their_mean_size": 22.6}}}]}